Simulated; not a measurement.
{"material": "I4₁/a CaMoO₄(101) on Pnnm OsAs₂(001)", "family": "junctions of semiconductors and insulators", "design": {"substrate": "OsAs2", "film": "CaMoO4", "fit": 1}, "method": "One abrupt interface between two stoichiometric slabs in vacuum, at 0 K, with the film strained to the substrate. Indices are on the axes of each space group's standard setting. Each crystal was relaxed beforehand in r²SCAN+rVV10 in VASP. The learned potential PET-MAD ranked its faces and endings, and with D3 chose the arrangement, and but for magnetic metals and some other magnets set the film's thinning and inner displacements and each slab's far face, which DFT holds as they are. r²SCAN+rVV10 in our DFT code (PAW, 480 eV, dipole correction) relaxed up to 6 Å on each side of the interface, and the same atoms of each slab alone, for up to three pairs of endings. The values are those of the pair with the highest work of separation less the cost of its two cuts, which is the potential's less what the bare slabs gain in DFT. Band edges are those of the unstrained bulk crystals in HSE06, plus any spin–orbit shift from r²SCAN in VASP, lined up by the atoms' potentials in each slab's middle, and followed to the interface along any field there.", "check_against_measurements": {"summary": "The valence offsets were compared with published measurements on 103 pairs, whatever face was measured, and the conduction offsets on 40, many of them derived from measured gaps. They were 0.91 and 0.93 eV off (root mean square). Half of the valence offsets were within 0.38 eV, but 19 missed by over 1 eV, and the worst by 3.9 eV. Sorted afterwards, those with a face that is said to be made neutral by a partly filled plane, or with a warning of a field, did no better than predicting no change, and those with a gap of over 6 eV were about 1.2 eV off. The work and the dipole are unchecked. About a fifth of the library was added after this comparison: most of its magnets, ordered alloys and semimetals, every crystal of over 24 atoms, and those with Pr, Nd or a noble gas.", "properties": {"valence offset": {"bar": "missed, with a mean error in a change of 0.92 eV, against a bar of 0.35 and 1.76 for predicting no change", "least_change_taken_as_resolved": "0.95 eV"}, "conduction offset": {"bar": "missed, with a mean error in a change of 0.70 eV, against a bar of 0.35 and 1.42 for predicting no change", "least_change_taken_as_resolved": "0.95 eV"}}}, "known_limit": "Our DFT code often warns that a k-mesh, which is shifted off Γ, lacks the crystal's symmetry. For 107 bulk crystals with that warning, the HSE06 gaps were within 0.1 eV of VASP's. Its effect on the slabs is untested.", "warnings": ["Nothing tests how far the two crystals would react in time, or whether this interface could be grown. Other faces, endings or oxygen contents can give very different values."], "caution": "Some of these results are doubtful; see the notes after them.", "substrate": {"formula": "OsAs2", "space_group": "Pnnm", "lattice_lengths_A": [5.411, 6.197, 3.027], "face": "(001)", "cells_in_the_ending": 1, "outer_planes_before_relaxing": "OsAs₂, OsAs₂ at 1.5 Å", "on_the_relaxed_bare_face": "each element's outermost atom lies at a depth of 0.0 Å for As and 0.1 Å for Os", "hse06_gap_eV": 1.25, "r2scan_rvv10_gap_without_spin_orbit_coupling_eV": 0.81, "spin_orbit_coupling_included": true, "bare_ionisation_energy_eV": 5.33, "bare_electron_affinity_eV": 4.08}, "film": {"formula": "CaMoO4", "space_group": "I4_1/a", "lattice_lengths_A": [5.209, 5.209, 11.305], "face": "(101)", "cells_in_the_ending": 1, "outer_planes_before_relaxing": "CaO, O at 0.4 Å, O at 0.8 Å, Mo at 1.2 Å", "on_the_relaxed_bare_face": "each element's outermost atom lies at a depth of 0.0 Å for O, 0.4 Å for Ca and 1.2 Å for Mo", "note": "The lattice lengths are the unstrained crystal's, and the bare levels the strained film's.", "hse06_gap_eV": 4.82, "r2scan_rvv10_gap_without_spin_orbit_coupling_eV": 3.75, "spin_orbit_coupling_included": true, "bare_ionisation_energy_eV": 7.14, "bare_electron_affinity_eV": 2.32}, "fit": "2 cells of CaMoO₄(101) on 2 of OsAs₂(001), with [010] along [100], in 67.1 Å² and 186 atoms; the film is strained by +3.9% and −0.4% in the plane and −1.2% along its normal", "values": {"valence_offset_eV": -3.36, "conduction_offset_eV": 0.2, "work_of_separation_J_per_m2": 0.8, "shortest_distance_across_A": 2.09, "interface_dipole_eV": -1.55, "alignment": "straddling (type I), with the lower conduction edge in OsAs₂ and the higher valence edge in OsAs₂"}, "standard_errors": {}, "definitions": {"valence_offset_eV": "The film's valence edge less the substrate's.", "conduction_offset_eV": "The film's conduction edge less the substrate's.", "work_of_separation_J_per_m2": "The energy to part the interface into two relaxed slabs, with the film still strained.", "shortest_distance_across_A": "The shortest distance between an atom of the substrate and one of the film.", "interface_dipole_eV": "How far joining raises the film's levels against the substrate's, from where a common vacuum level puts them."}, "search": ["the learned potential PET-MAD, with D3's dispersion, relaxed 32 placings, and has a work of separation of 0.94 J/m² for this one", "OsAs₂ ends, before relaxing and in one cell of its face, in OsAs₂, OsAs₂ at 1.5 Å", "CaMoO₄ ends, before relaxing and in one cell of its face, in CaO, O at 0.4 Å, O at 0.8 Å, Mo at 1.2 Å"], "other_endings": [], "bonding": "shortest distance across 2.09 Å (O–Os, the film's atom first); contacts within 1.17 times their covalent radii and 0.7 Å of both atoms' shortest: O–Os 3.0 per nm² at 2.09–2.10 Å, Ca–As 4.5 per nm² at 2.94–3.23 Å", "structure": {"cell_A": [[5.411, 0.0, 0.0], [0.0, 12.393, 0.0], [0.0, 0.0, 56.0]], "symbols": "Os As As Os As As Os As As Os As As Os As As Os As As Os As As Os As As Os As As Os As As Os As As Os As As Os As As Os As As Os As As Os As As Os As As Os As As Os As As Os As As Os As As Os As As Os As As Os As As Os As As Os As As Os As As Os As As Os As As Os As As Ca O O O Mo O O Mo O O O Ca Ca O O O Mo O O Mo O O O Ca Ca O O O Mo O O Mo O O O Ca Ca O O O Mo O O Mo O O O Ca Ca O O O Mo O O Mo O O O Ca Ca O O O Mo O O Mo O O O Ca Ca O O O Mo O O Mo O O O Ca Ca O O O Mo O O Mo O O O Ca", "substrate_atoms": 90, "positions_from_the_learned_potential_A": [[0.0, 0.0, 7.69], [4.51, 4.0, 7.55], [0.91, 2.19, 7.53], [2.7, 3.1, 9.05], [1.79, 5.36, 8.98], [3.63, 0.84, 8.99], [5.41, 0.0, 10.57], [4.49, 3.93, 10.56], [0.92, 2.27, 10.56], [2.71, 3.1, 12.07], [1.77, 5.37, 12.07], [3.64, 0.83, 12.07], [0.0, 0.0, 13.6], [4.49, 3.93, 13.6], [0.92, 2.27, 13.6], [2.71, 3.1, 15.12], [1.78, 5.37, 15.12], [3.63, 0.83, 15.12], [0.0, 0.0, 16.63], [4.49, 3.93, 16.63], [0.92, 2.27, 16.63], [2.71, 3.1, 18.14], [1.78, 5.37, 18.14], [3.63, 0.83, 18.14], [0.0, 0.0, 19.66], [4.49, 3.93, 19.66], [0.92, 2.27, 19.66], [2.71, 3.1, 21.17], [1.78, 5.37, 21.17], [3.63, 0.83, 21.17], [0.0, 0.0, 22.69], [4.49, 3.93, 22.69], [0.92, 2.27, 22.69], [2.71, 3.1, 24.23], [1.78, 5.37, 24.21], [3.64, 0.83, 24.22], [5.4, 0.0, 25.72], [4.49, 3.93, 25.73], [0.92, 2.26, 25.74], [2.71, 3.09, 27.27], [1.78, 5.38, 27.29], [3.63, 0.81, 27.3], [5.32, 0.01, 28.75], [4.56, 3.95, 28.68], [0.92, 2.21, 28.72], [0.0, 6.2, 7.69], [4.51, 10.2, 7.55], [0.91, 8.38, 7.53], [2.7, 9.29, 9.05], [1.79, 11.56, 8.98], [3.63, 7.03, 8.99], [5.41, 6.2, 10.57], [4.49, 10.13, 10.56], [0.92, 8.46, 10.56], [2.71, 9.29, 12.07], [1.77, 11.57, 12.07], [3.64, 7.02, 12.07], [0.0, 6.2, 13.6], [4.49, 10.12, 13.6], [0.92, 8.47, 13.6], [2.71, 9.3, 15.12], [1.78, 11.56, 15.12], [3.63, 7.03, 15.12], [0.0, 6.2, 16.63], [4.49, 10.12, 16.63], [0.92, 8.47, 16.63], [2.71, 9.3, 18.14], [1.78, 11.56, 18.14], [3.63, 7.03, 18.14], [0.0, 6.2, 19.66], [4.49, 10.12, 19.66], [0.92, 8.47, 19.66], [2.71, 9.3, 21.17], [1.78, 11.56, 21.17], [3.63, 7.03, 21.17], [0.0, 6.2, 22.69], [4.49, 10.12, 22.69], [0.92, 8.47, 22.69], [2.7, 9.3, 24.22], [1.77, 11.57, 24.22], [3.64, 7.02, 24.22], [0.0, 6.19, 25.71], [4.49, 10.14, 25.7], [0.91, 8.46, 25.7], [2.7, 9.29, 27.23], [1.73, 11.57, 27.37], [3.68, 7.01, 27.34], [0.07, 6.19, 28.72], [4.48, 10.12, 28.63], [0.89, 8.46, 28.61], [2.78, 11.91, 48.03], [1.62, 3.97, 48.47], [3.33, 1.72, 48.09], [0.76, 0.8, 47.57], [2.7, 3.17, 47.33], [4.12, 4.22, 47.01], [4.18, 11.72, 46.26], [0.07, 0.53, 45.99], [1.89, 2.77, 45.77], [4.66, 1.94, 45.29], [1.42, 12.38, 44.94], [0.07, 4.14, 44.85], [2.79, 1.62, 43.73], [4.23, 12.0, 43.64], [3.61, 3.86, 43.28], [0.91, 3.01, 42.91], [0.1, 11.45, 42.54], [1.41, 0.23, 42.2], [4.22, 1.48, 41.69], [0.11, 2.66, 41.36], [4.71, 11.1, 40.99], [4.71, 4.06, 40.63], [1.4, 2.15, 40.23], [2.81, 0.12, 40.19], [2.81, 3.76, 39.03], [4.22, 1.74, 38.99], [0.9, 12.22, 38.6], [3.61, 11.37, 38.23], [0.1, 1.23, 37.87], [1.41, 2.4, 37.53], [4.22, 3.66, 37.02], [2.81, 11.02, 36.68], [4.71, 0.88, 36.32], [2.01, 0.03, 35.95], [1.38, 4.28, 35.55], [2.82, 2.27, 35.54], [0.15, 12.15, 34.44], [4.19, 3.87, 34.3], [0.99, 1.94, 33.91], [3.79, 1.14, 33.45], [0.09, 3.32, 33.23], [4.26, 10.81, 32.9], [1.84, 12.03, 32.03], [3.13, 0.84, 31.82], [4.74, 3.01, 31.67], [2.25, 2.21, 31.19], [4.39, 0.26, 30.63], [0.39, 10.5, 31.28], [0.08, 5.72, 48.03], [4.33, 10.16, 48.47], [0.62, 7.92, 48.09], [3.47, 6.99, 47.57], [5.4, 9.37, 47.33], [1.41, 10.42, 47.01], [1.47, 5.52, 46.26], [2.77, 6.73, 45.99], [4.6, 8.97, 45.77], [1.96, 8.14, 45.29], [4.12, 6.19, 44.94], [2.78, 10.33, 44.85], [0.08, 7.82, 43.73], [1.52, 5.8, 43.64], [0.9, 10.05, 43.28], [3.61, 9.2, 42.91], [2.81, 5.26, 42.54], [4.11, 6.42, 42.2], [1.51, 7.68, 41.69], [2.81, 8.85, 41.36], [2.01, 4.9, 40.99], [2.01, 10.25, 40.63], [4.11, 8.35, 40.23], [0.1, 6.32, 40.19], [0.11, 9.96, 39.03], [1.51, 7.94, 38.99], [3.61, 6.03, 38.6], [0.91, 5.18, 38.23], [2.81, 7.43, 37.87], [4.11, 8.59, 37.53], [1.51, 9.85, 37.02], [0.11, 4.83, 36.68], [2.01, 7.07, 36.32], [4.71, 6.23, 35.95], [4.08, 10.49, 35.54], [0.14, 8.46, 35.55], [2.81, 5.9, 34.44], [1.53, 10.14, 34.21], [3.68, 8.16, 34.01], [0.96, 7.18, 33.5], [2.97, 9.6, 33.27], [1.29, 4.6, 32.85], [4.0, 5.87, 32.29], [0.07, 6.82, 32.02], [2.28, 9.18, 31.72], [4.97, 8.35, 31.39], [0.98, 6.04, 30.61], [2.71, 4.42, 31.02]], "relaxed_positions_A": [[0.0, 0.0, 7.69], [4.51, 4.0, 7.55], [0.91, 2.19, 7.53], [2.7, 3.1, 9.05], [1.79, 5.36, 8.98], [3.63, 0.84, 8.99], [5.41, 0.0, 10.57], [4.49, 3.93, 10.56], [0.92, 2.27, 10.56], [2.71, 3.1, 12.07], [1.77, 5.37, 12.07], [3.64, 0.83, 12.07], [0.0, 0.0, 13.6], [4.49, 3.93, 13.6], [0.92, 2.27, 13.6], [2.71, 3.1, 15.12], [1.78, 5.37, 15.12], [3.63, 0.83, 15.12], [0.0, 0.0, 16.63], [4.49, 3.93, 16.63], [0.92, 2.27, 16.63], [2.71, 3.1, 18.14], [1.78, 5.37, 18.14], [3.63, 0.83, 18.14], [0.0, 0.0, 19.66], [4.49, 3.93, 19.66], [0.92, 2.27, 19.66], [2.71, 3.1, 21.17], [1.78, 5.37, 21.17], [3.63, 0.83, 21.17], [0.0, 0.0, 22.69], [4.49, 3.93, 22.69], [0.92, 2.27, 22.69], [2.7, 3.1, 24.21], [1.78, 5.38, 24.2], [3.62, 0.83, 24.2], [5.39, 0.01, 25.71], [4.48, 3.94, 25.71], [0.91, 2.28, 25.71], [2.7, 3.11, 27.23], [1.78, 5.39, 27.24], [3.6, 0.84, 27.27], [5.31, 0.07, 28.72], [4.55, 3.97, 28.69], [0.89, 2.27, 28.69], [0.0, 6.2, 7.69], [4.51, 10.2, 7.55], [0.91, 8.38, 7.53], [2.7, 9.29, 9.05], [1.79, 11.56, 8.98], [3.63, 7.03, 8.99], [5.41, 6.2, 10.57], [4.49, 10.13, 10.56], [0.92, 8.46, 10.56], [2.71, 9.29, 12.07], [1.77, 11.57, 12.07], [3.64, 7.02, 12.07], [0.0, 6.2, 13.6], [4.49, 10.12, 13.6], [0.92, 8.47, 13.6], [2.71, 9.3, 15.12], [1.78, 11.56, 15.12], [3.63, 7.03, 15.12], [0.0, 6.2, 16.63], [4.49, 10.12, 16.63], [0.92, 8.47, 16.63], [2.71, 9.3, 18.14], [1.78, 11.56, 18.14], [3.63, 7.03, 18.14], [0.0, 6.2, 19.66], [4.49, 10.12, 19.66], [0.92, 8.47, 19.66], [2.71, 9.3, 21.17], [1.78, 11.56, 21.17], [3.63, 7.03, 21.17], [0.0, 6.2, 22.69], [4.49, 10.12, 22.69], [0.92, 8.47, 22.69], [2.7, 9.31, 24.21], [1.77, 11.58, 24.22], [3.62, 7.03, 24.2], [-0.0, 6.21, 25.7], [4.48, 10.15, 25.69], [0.91, 8.48, 25.69], [2.69, 9.32, 27.21], [1.7, 11.59, 27.34], [3.67, 7.05, 27.29], [0.09, 6.23, 28.67], [4.45, 10.15, 28.66], [0.88, 8.51, 28.62], [2.88, 11.83, 48.02], [1.72, 3.89, 48.46], [3.42, 1.64, 48.08], [0.86, 0.72, 47.56], [2.79, 3.09, 47.32], [4.22, 4.14, 47.0], [4.27, 11.64, 46.25], [0.16, 0.45, 45.98], [1.99, 2.69, 45.76], [4.76, 1.87, 45.28], [1.51, 12.3, 44.93], [0.17, 4.06, 44.84], [2.88, 1.54, 43.72], [4.32, 11.92, 43.63], [3.7, 3.78, 43.27], [1.0, 2.93, 42.9], [0.2, 11.37, 42.53], [1.5, 0.15, 42.19], [4.31, 1.41, 41.69], [0.2, 2.58, 41.35], [4.81, 11.02, 40.98], [4.81, 3.98, 40.62], [1.5, 2.07, 40.22], [2.9, 0.04, 40.18], [2.91, 3.68, 39.02], [4.32, 1.66, 38.98], [1.0, 12.14, 38.59], [3.71, 11.29, 38.22], [0.2, 1.15, 37.86], [1.5, 2.32, 37.52], [4.31, 3.58, 37.01], [2.91, 10.94, 36.67], [4.81, 0.8, 36.31], [2.1, -0.05, 35.94], [1.47, 4.21, 35.54], [2.93, 2.19, 35.49], [0.27, 12.08, 34.38], [4.27, 3.81, 34.3], [1.08, 1.89, 33.96], [3.88, 1.02, 33.51], [0.19, 3.25, 33.24], [4.38, 10.72, 32.88], [1.93, 11.95, 32.05], [3.24, 0.76, 31.85], [4.88, 2.86, 31.72], [2.37, 2.16, 31.29], [4.47, 0.18, 30.63], [0.48, 10.41, 31.2], [0.17, 5.64, 48.02], [4.42, 10.08, 48.46], [0.72, 7.84, 48.08], [3.56, 6.91, 47.56], [5.5, 9.29, 47.32], [1.51, 10.34, 47.0], [1.56, 5.44, 46.25], [2.87, 6.65, 45.98], [4.69, 8.89, 45.76], [2.05, 8.06, 45.28], [4.22, 6.11, 44.93], [2.87, 10.25, 44.84], [0.18, 7.74, 43.72], [1.62, 5.72, 43.63], [1.0, 9.97, 43.27], [3.71, 9.12, 42.9], [2.9, 5.18, 42.53], [4.21, 6.34, 42.19], [1.6, 7.6, 41.69], [2.91, 8.77, 41.35], [2.1, 4.82, 40.98], [2.1, 10.17, 40.62], [4.2, 8.27, 40.22], [0.2, 6.24, 40.18], [0.2, 9.88, 39.02], [1.61, 7.86, 38.98], [3.7, 5.95, 38.59], [1.0, 5.1, 38.22], [2.9, 7.35, 37.86], [4.21, 8.51, 37.52], [1.6, 9.77, 37.01], [0.2, 4.75, 36.67], [2.1, 6.99, 36.31], [4.81, 6.15, 35.94], [4.19, 10.42, 35.55], [0.24, 8.39, 35.49], [2.88, 5.83, 34.37], [1.65, 10.08, 34.23], [3.75, 8.09, 34.02], [1.02, 7.11, 33.53], [3.06, 9.53, 33.25], [1.35, 4.58, 32.83], [4.05, 5.77, 32.26], [0.13, 6.74, 32.03], [2.35, 9.09, 31.73], [5.02, 8.27, 31.42], [0.98, 6.03, 30.56], [2.7, 4.37, 30.93]], "largest_force_eV_per_A": 0.063}, "notes_on_the_results": {"warnings": ["The slab of OsAs₂ carries a field, by which its levels are put 0.14 eV lower at the interface than in its middle. The values are less sure for that.", "Alone, the slab of OsAs₂ has states deep in its gap, as a face that isn't fully reconstructed does. Its bare levels, the dipole and the work may therefore be far from a real surface's, and so may the line-up where the crystals hardly bond.", "The joined cell has next to no gap in r²SCAN, so the offsets depend on how the states there are filled."]}, "run_times": ["structure search with the learned potential PET-MAD and D3 (186 atoms): 342 s on 16 vCPUs (AMD EPYC).", "r²SCAN+rVV10 potentials and edges of a bulk crystal in our DFT code, 2 runs (6 to 12 atoms): 6 to 11 s each on 16 vCPUs (AMD EPYC, Intel Xeon).", "HSE06 band edges of a bulk crystal in our DFT code, 2 runs (6 to 12 atoms): 9 to 10 s each on 16 vCPUs (AMD EPYC).", "r²SCAN+rVV10 relaxation of a slab in our DFT code, 3 runs (90 to 186 atoms): 78 to 1,342 s each on 16 vCPUs (AMD EPYC, Intel Xeon).", "r²SCAN+rVV10 single point of a slab in our DFT code, 3 runs (90 to 186 atoms): 42 to 322 s each on 16 vCPUs (AMD EPYC)."]}